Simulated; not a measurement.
{"formula": "Nb4CoNi", "space_group": "I422", "property": "orbital make-up of the electronic states", "method": {"name": "r²SCAN, with Löwdin's projections of the states", "program": "our DFT code", "known_error": "In our tests on 61 crystals, our DFT code and VASP agreed within 0.05 eV on a centre and 1 point on a share nine times in ten, but another choice of orbitals often changes a share by 10 to 60% of itself, and typically moves a centre by 0.1 eV, or by 0.3 for an early metal's d and 0.7 for a metal's p."}, "notes": ["Our DFT code projects the states on free atoms' orbitals, made orthogonal by Löwdin's method, and our own script averages over energy, so counts and shares are approximate.", "A shell's centre is the mean energy of the middle 80% of its filled states, over all its element's atoms, and its marks are the means around their 10% and 90% points. Its count includes its share of the bonds, so a formally empty shell has one too.", "Energies are from the Fermi level, and states are counted down to −12 eV, or −17 for Nb 4d. A shell may have gaps between its marks, so its centre is a mean and needn't be a level. Weight in a distant band can pull a mark far out, and the centre too.", "Densities of states are of both spins, and are converged to about 5%, except beside narrow peaks and in dips. Those at the Fermi level are averaged over about 0.1 eV, so beside a steep edge they take in its tail.", "The rest of the states lies in shells that aren't named, such as most elements' outer s, or in no orbital, as between the atoms. Most metals' empty p shells aren't projected on, so their neighbours' counts and shares take in part of that weight."], "structure": {"cell": {"a": 6.141, "c": 4.926}, "sites": [["Nb", "8j", 0.1591, 0.6591, 0.25], ["Co", "2a", 0, 0, 0], ["Ni", "2b", 0, 0, 0.5]], "relaxed_in": "r²SCAN", "starting_structure": "a guess, made by putting other elements into another crystal's structure, and relaxing or resizing it with learned potentials"}, "values": {"filled_shells": {"Nb 4d": {"electrons_per_atom": 4.3, "centre_eV": -2.16, "lower_mark_eV": -4.2, "upper_mark_eV": -0.5}, "Co 3d": {"electrons_per_atom": 7.8, "centre_eV": -2.18, "lower_mark_eV": -3.7, "upper_mark_eV": -0.9}, "Ni 3d": {"electrons_per_atom": 8.7, "centre_eV": -2.81, "lower_mark_eV": -4.0, "upper_mark_eV": -1.3}}, "states_at_the_fermi_level_per_eV_per_atom": 0.99, "mean_states_per_eV_per_atom_in_ranges_from_the_fermi_level": {"−1.5 to 0 eV": 1.2, "−0.3 to 0 eV": 0.82, "0 to 0.3 eV": 1.11, "0 to 1.5 eV": 0.95}, "shares_at_the_fermi_level_percent": {"Nb 4d": 68, "Co 3d": 10, "Ni 3d": 7, "the rest": 15}, "states_at_the_fermi_level_per_eV_per_atom_of_its_element": {"Nb 4d": 1.01, "Co 3d": 0.59, "Ni 3d": 0.44}}, "ground_state": {"method": "r²SCAN", "program": "our DFT code", "energy_above_hull_meV_per_atom": 0, "magnetic_order": "none"}, "notes_on_the_results": {"notes": ["Within 1.5 eV of the Fermi level the density of states, per eV and atom and averaged over about 0.1 eV, is highest (1.64) at −1.40 eV. Within 1.5 eV of the Fermi level it is lowest (0.79) at −0.15 eV."]}, "run_times": {"this_property": ["Our DFT code, r²SCAN single point with density of states (6 atoms, 9×9×9 k-mesh, 17×17×17 k-mesh for the density of states): 23 s on 16 vCPUs (AMD EPYC)."]}}